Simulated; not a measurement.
{"series": "On bare monoclinic ZrO₂(-111), MCl₃ converts the oxide: one Zr atom leaves with Cl ligands, and the rest of the reagent stays", "what_changes": "the central atom M", "about": "These values are gathered from the members' own records, and the series may have further members that aren't given here. A pair of members is compared in the methods that have both. The methods disagree on it if two put it in opposite orders, each by more than any stated margin, and it's otherwise too close to tell if one is within that margin. Signs are counted likewise. A percentage is null where the mean size is within the margin. Agreement between methods doesn't show that they're right.", "quantities": [{"quantity": "the energy of the conversion, in eV", "methods_and_checks": ["A model of a step in thermal atomic layer etching. Materials and reagents are varied systematically, so this pair needn't be a known or workable etch. Each value is the energy of its equation's right side less the left, so a large positive one is a very unfavourable step. What isn't in square brackets is a gas. Each gas is the one written molecule, though some would condense or form dimers, as those of Al and Ga do strongly. A conversion counts from the free reagent and the bare surface, so it includes the binding of all that stays. The merely adsorbed reagent may lie far lower, so a negative value doesn't show that the oxide is etched. Plane-wave PAW DFT, with no zero-point terms. Learned potentials proposed the structures, r²SCAN+rVV10 converged them, and any other method is a single point on those. RPBE has no dispersion term, so can put a state that dispersion binds, as it does a large adsorbed molecule, far too high. This sort of step hasn't been checked against measurements on surfaces. With two or more ligands on the atom, one search alone can miss a far lower form. "], "members": [{"member": "Al", "note": "[surface] + 2 AlCl₃ → [converted surface, 2 Cl] + ZrCl₄.", "r²SCAN+rVV10": -3.34, "HSE06-D3(BJ)": -3.4, "rev-vdW-DF2": -2.92, "RPBE": -1.99, "ωB97M-V": -3.21}, {"member": "B", "note": "[surface] + 2 BCl₃ → [converted surface, 2 Cl] + ZrCl₄. In the converted surface, 1 of the surface's own O has changed site. That state's energy includes this, on which the methods can differ much.", "r²SCAN+rVV10": -4.92, "HSE06-D3(BJ)": -4.89, "rev-vdW-DF2": -4.42, "RPBE": -3.36, "ωB97M-V": -5.01}, {"member": "Ga", "note": "[surface] + 2 GaCl₃ → [converted surface, 2 Cl] + ZrCl₄.", "r²SCAN+rVV10": -0.96, "HSE06-D3(BJ)": -0.85, "rev-vdW-DF2": -0.52, "RPBE": 0.24, "ωB97M-V": -0.73}], "agreement": {"margin": 0.03, "all methods but RPBE": {"on_each_member's_sign": {"agree": 3, "disagree": 0}, "on_each_pair's_order": {"agree": 3, "disagree": 0}}, "all methods": {"on_each_member's_sign": {"agree": 2, "disagree": 1}, "on_each_pair's_order": {"agree": 3, "disagree": 0}}, "HSE06-D3(BJ) against r²SCAN+rVV10": {"on_each_member's_sign": {"agree": 3, "disagree": 0}, "on_each_pair's_order": {"agree": 3, "disagree": 0}, "mean_difference": 0.0267, "mean_absolute_difference_as_percent_of_the_mean_size": 2.2, "mean_absolute_difference_in_changes_between_members_as_percent_of_their_mean_size": 4.3}, "rev-vdW-DF2 against r²SCAN+rVV10": {"on_each_member's_sign": {"agree": 3, "disagree": 0}, "on_each_pair's_order": {"agree": 3, "disagree": 0}, "mean_difference": 0.453, "mean_absolute_difference_as_percent_of_the_mean_size": 14.8, "mean_absolute_difference_in_changes_between_members_as_percent_of_their_mean_size": 2.0}, "ωB97M-V against r²SCAN+rVV10": {"on_each_member's_sign": {"agree": 3, "disagree": 0}, "on_each_pair's_order": {"agree": 3, "disagree": 0}, "mean_difference": 0.09, "mean_absolute_difference_as_percent_of_the_mean_size": 4.9, "mean_absolute_difference_in_changes_between_members_as_percent_of_their_mean_size": 8.1}, "RPBE against r²SCAN+rVV10": {"on_each_member's_sign": {"agree": 2, "disagree": 1}, "on_each_pair's_order": {"agree": 3, "disagree": 0}, "mean_difference": 1.37, "mean_absolute_difference_as_percent_of_the_mean_size": 44.6, "mean_absolute_difference_in_changes_between_members_as_percent_of_their_mean_size": 9.1}}}]}